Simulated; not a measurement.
{"reaction": "Ru(C2H5)Cp(CO)2 + CH3 → Ru(C2H4)Cp(CO)2 + CH4", "what": "Abstraction in the gas: CH3 takes H from C.", "abbreviations": {"Cp": "cyclopentadienyl, C5H5"}, "about": "One reaction of two uncharged molecules in the gas. The first is a precursor for atomic layer or chemical vapour deposition, a fragment of one or the product of its earlier exchanges, and the other a co-reactant, etchant, by-product or radical that it may meet. Such reactions run where doses overlap, and are only analogues of those on a surface. The reaction was listed by rule, so the same pair may react faster in another way, and its molecules may never have been made. Each is taken as a monomer, though some, such as BH3 and many of Al's, dimerise. Formulas show which atoms are joined, and no multiple bonds.", "method": {"program": "PySCF 2.15.1, in Gaussian basis sets with density fitting. Elements beyond Kr have scalar-relativistic core potentials, and lighter ones no relativity.", "search": "The learned potential OrbMol-v2 searched each molecule's shapes, conformers and spins. It sought the path from random guesses with the bonds half made, and by drawing the free molecules together, and followed each saddle down on both sides. Isomers of one complex are taken to interconvert freely.", "structures": "The lowest few forms of each molecule and the lowest path's saddles were relaxed in ωB97X-D3(BJ), in def2-TZVP with def2-SVP on C and H. So were that path's intermediates, and the reactants' complex and the deepest one where the potential binds them by over 34 kJ/mol, in one whole spin. That functional also gave the harmonic vibrations (by finite differences), the dipoles, the Mayer bond orders and the Hirshfeld charges, whose free atoms are spherical, spin-restricted Hartree–Fock ones.", "energies": "Single points on those structures in def2-TZVPD, with no counterpoise correction. ωB97M-V is the main method, and each molecule has the spin that is lowest in it. Open shells are unrestricted, and so is a singlet saddle, pair's complex or molecule with a partly filled d shell, where ωB97X-D3(BJ) finds that lower. Those states were tested for stability only in that functional, from which the others start. The d⁰ molecules of Cr, Ru and Os were tested too, unless a doubt says otherwise, but are taken as open shells only where all four functionals prefer that by 8 kJ/mol or more, since exact exchange favours it. Other singlet molecules are restricted and untested. r²SCAN has no exact exchange, and usually puts barriers too low. Spin–orbit coupling is left out, but for the levels of free O, OH and halogen atoms, which are from separate first-order PBE0 runs in our DFT code.", "thermal_terms": "Ideal gases at 1 bar, of rigid rotors with unscaled harmonic vibrations, each in one conformer. The entropy of modes under about 100 cm⁻¹ is damped by Grimme's formula. All the methods share these terms.", "rates": "Transition-state theory from the free reactants over each saddle, with Eckart's tunnelling. That is in series with their meeting, as hard spheres 5 Å across, and with the products' parting, by detailed balance with such a meeting (or for a single product, with its falling apart at kT/h). They're forward rates, in the limit of high pressure, with any complex in a steady state. An error of 10 kJ/mol changes one eightfold at 300 °C. The shared entropies' error can be tenfold too, and isn't in the spread."}, "known_errors": ["Against measurements on small molecules, ωB97M-V missed three of our five marks. Its reaction enthalpies are off by 7 kJ/mol on average (8%) in 27 cases with no transition metal, which passed, and by 20 (24%) in 14 with one, which missed. Its 16 rates of abstraction are off threefold on average, which passed. Its 12 other rates are off twentyfold, and their changes between like cases by 106%, which missed. The worst are its only two of transition metals: Ti(NMe2)4 with NH3 is ten million times too slow, for no known reason, and Fe(CO)4 with H2, which changes spin, 20,000 times too fast. Its 20 activation energies are off by 7 kJ/mol (42%), which missed. In that order CCSD(T), which lacks that Ti case, is off by 6%, 16%, elevenfold, eightfold and 21%. Four more cases have no calculated rate. Nearly all the rates are of silanes and germanes, and none is of Mo, W, Ru, Rh or Ir, nor of an exchange between centres, a silylation, an addition to an oxo or a transfer of O.", "In 47 random cases with a rate, most of them small, a separate search from other random starts gave one over ten times higher in 1 (2%), by 300,000 times, and over ten times lower in 2.", "DFT refines only the potential's lowest saddle for a stage, unless that fails. "], "molecules": {"Ru(C2H5)Cp(CO)2": {"spin": "singlet", "reacting_bonds": ["C–H 1.10 Å, order 0.97"], "charges_e": ["Ru +0.33", "C -0.14"], "dipole_D": 2.94, "symmetry_number": 1}, "CH3": {"spin": "doublet", "dipole_D": 0.0, "symmetry_number": 6}, "Ru(C2H4)Cp(CO)2": {"spin": "doublet", "charges_e": ["Ru +0.32"], "dipole_D": 2.75, "symmetry_number": 1}, "CH4": {"spin": "singlet", "reacting_bonds": ["C–H 1.10 Å, order 1.00"], "dipole_D": 0.0, "symmetry_number": 12}}, "reaction_enthalpy_at_298_K_kJ_mol": {"ωB97M-V": -55.9, "PW6B95-D3(BJ)": -67.4, "PBE0-D3(BJ)": -58.7, "r²SCAN-D4": -60.5, "range": "11.5 kJ/mol, 19% of their mean size", "signs": "agree"}, "of_which_zero_point_kJ_mol": 0.8, "reaction_entropy_at_298_K_J_mol_K": 3.5, "ωB97M-V_reaction_free_energy_at_1_bar_kJ_mol": {"100 °C": -57.2, "200 °C": -57.5, "300 °C": -57.8, "400 °C": -58.0}, "paths": [{"whole_spin": "doublet", "tries": 224, "path": "The lowest found. A lower one may exist.", "stages": [{"saddle_between": "the reactants' complex and the products' complex, by descents on the potential, whose saddle is like this one", "imaginary_mode_cm-1": "1661i", "enthalpy_over_the_free_reactants_at_298_K_kJ_mol": {"ωB97M-V": 42.8, "PW6B95-D3(BJ)": 30.3, "PBE0-D3(BJ)": 25.4, "r²SCAN-D4": 23.8, "range": "19.0 kJ/mol, 62% of their mean size", "signs": "agree"}, "of_which_zero_point_kJ_mol": -3.6, "entropy_at_298_K_J_mol_K": -132.1, "parting": ["C–H 1.29 Å, order 0.58"], "forming": ["C–H 1.42 Å, order 0.48"], "charge_on_the_first_reactants_atoms_e": 0.04, "spin_on_them": 0.47, "structure_Å": "Ru 0.00 0.00 0.00; C -0.19 -2.11 -0.34; H 0.48 -2.44 -1.15; H -1.22 -2.26 -0.70; C 0.07 -2.92 0.90; H -0.61 -2.72 1.74; H -0.15 -4.16 0.62; H 1.12 -2.91 1.24; C -0.82 0.36 2.06; H -0.43 -0.11 2.97; C -1.88 -0.14 1.25; H -2.40 -1.09 1.40; C -2.11 0.77 0.19; H -2.86 0.68 -0.59; C -1.20 1.88 0.36; H -1.13 2.76 -0.28; C -0.41 1.62 1.51; H 0.36 2.27 1.91; C 0.30 0.16 -1.83; O 0.47 0.27 -2.96; C 1.81 -0.30 0.32; O 2.92 -0.48 0.55; C -0.39 -5.52 0.28; H -1.49 -5.61 0.25; H 0.08 -6.11 1.07; H 0.08 -5.63 -0.70"}], "lowest_complexes_found": [{"what": "the reactants' complex", "enthalpy_over_the_free_reactants_at_298_K_kJ_mol": {"ωB97M-V": -2.0, "PW6B95-D3(BJ)": -2.5, "PBE0-D3(BJ)": -3.1, "r²SCAN-D4": -2.2, "range": "1.1 kJ/mol, of values near zero", "signs": "too near zero to tell"}, "entropy_at_298_K_J_mol_K": -97.5, "parting": ["C–H 1.10 Å, order 0.97"], "forming": ["C–H 4.11 Å, order 0.00"], "charge_on_the_first_reactants_atoms_e": -0.01, "spin_on_them": 0.04}]}], "rates": {"°C": [100, 200, 300, 400], "log10_rate_constant_cm3_per_molecule_and_s": {"ωB97M-V": [-18.5, -17.6, -16.8, -16.3], "PW6B95-D3(BJ)": [-16.9, -16.2, -15.7, -15.3], "PBE0-D3(BJ)": [-16.2, -15.7, -15.3, -14.9], "r²SCAN-D4": [-16.0, -15.5, -15.1, -14.8], "range": [2.5, 2.1, 1.7, 1.5]}, "ωB97M-V_log10_chance_per_collision": [-9.3, -8.4, -7.7, -7.2], "ωB97M-V_limited_at_300_°C_by": "a saddle", "ωB97M-V_tunnelling_factor_at_the_highest_saddle": [7.8, 3.3, 2.2, 1.8]}, "run_times": ["search over shapes, conformers and spins, with the learned potential OrbMol-v2, 4 runs (4 to 22 atoms): 9 to 219 s each on 4 vCPUs (AMD EPYC, Intel Xeon).", "ωB97X-D3(BJ) relaxations and vibrations, and single points in four functionals, in PySCF, 2 runs (21 to 22 atoms): 4,046 to 11,334 s each on 8 vCPUs (AMD EPYC, Intel Xeon).", "ωB97X-D3(BJ) relaxations and vibrations, and single points in four functionals, in PySCF, 2 runs (4 to 5 atoms): 15 to 17 s each on 4 vCPUs (AMD EPYC).", "search for a reaction's path, with the learned potential OrbMol-v2, 2 runs (26 atoms): 859 to 1,007 s each on 16 vCPUs (AMD EPYC).", "ωB97X-D3(BJ) saddle search and vibrations, and single points in four functionals, in PySCF (26 atoms): 3,573 s on 16 vCPUs (AMD EPYC).", "ωB97X-D3(BJ) relaxation of a complex, its vibrations, and single points in four functionals, in PySCF (26 atoms): 4,350 s on 16 vCPUs (AMD EPYC)."]}